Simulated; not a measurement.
{"formula": "Zr20Si13", "space_group": "P2/m", "property": "plasma frequency and Fermi velocity", "method": {"name": "r²SCAN", "program": "The DFT code and BoltzTraP2 26.3.1", "known_error": "In our tests on 28 metals, its plasma frequencies missed the measured ones by 13% in the median and were mostly too high, most of all in the magnets Fe and FeSn, at 1.7 and 2.6 times the measured."}, "notes": ["BoltzTraP2 interpolated the bands from 1944 irreducible k-points. The sums over the Fermi surface are at 300 K, without spin–orbit coupling. The plasma frequency is Drude's, unscreened. All electrons are taken to have one mean free path λ, which isn't calculated. Correlations that make electrons heavier are left out."], "values": {"plasma_frequency_eV": 2.27, "rms_fermi_velocity_1e5_m_per_s": 2.81, "resistivity_times_mean_free_path_1e-16_ohm_m2": 29.0, "lowest_plasma_frequency_eV": 1.78, "highest_plasma_frequency_eV": 3.02, "resistivity_times_mean_free_path_along_best_axis_1e-16_ohm_m2": 18.7, "resistivity_times_mean_free_path_along_worst_axis_1e-16_ohm_m2": 41.3}, "structure": {"cell": {"a": 5.625, "b": 13.929, "c": 8.051, "beta": 90.01}, "sites": [["Zr", "2i", 0, 0.3342, 0], ["Zr", "2j", 0.5, 0.3352, 0], ["Zr", "2k", 0, 0.1675, 0.5], ["Zr", "2l", 0.5, 0.1682, 0.5], ["Zr", "2m", 0.2611, 0, 0.7365], ["Zr", "2n", 0.2497, 0.5, 0.2445], ["Zr", "4o", 0.2508, 0.3748, 0.6258], ["Zr", "4o", 0.2582, 0.1334, 0.1326], ["Si", "1a", 0, 0, 0], ["Si", "2m", 0.2459, 0, 0.3894], ["Si", "2n", 0.2491, 0.5, 0.8875], ["Si", "4o", 0.2472, 0.1971, 0.804], ["Si", "4o", 0.2493, 0.308, 0.307]], "relaxed_in": "r²SCAN", "starting_structure": "a guess, made by putting other elements into another crystal's structure, and relaxing or resizing it with learned potentials"}, "ground_state": {"method": "r²SCAN", "program": "dft", "energy_above_hull_meV_per_atom": 58, "magnetic_order": "none"}, "notes_on_the_results": {"notes": ["The plasma frequency is 3.02 eV along a, 1.81 along b and 1.78 along c, with a root mean square of 2.27. On their own k-mesh, these sums have 0.48 states per eV and atom at the Fermi level.", "The resistivity times λ is 18.7 × 10⁻¹⁶ Ω m² along a, 39.0 along b and 41.3 along c, with a harmonic mean of 29.0."]}, "run_times": {"this_property": ["r²SCAN single point with band energies, 12 runs (33 atoms, 80 k-points): from 38 s (bands at 44 k-points) to 2.8 min (bands at 294 k-points) on 16 vCPUs, summing to 17 min.", "BoltzTraP2, band interpolation and Boltzmann transport, 5 runs (33 atoms, 14 bands): from 3 s (44 irreducible k-points) to 24 s (1,944 irreducible k-points) on 4 vCPUs (AMD EPYC), summing to 41 s.", "Together these used 4.5 vCPU-hours."]}}